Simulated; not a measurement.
{"material": "P6₃/mmc BN(0001) on P2₁/m HfSe₃(001)", "family": "junctions of semiconductors and insulators", "design": {"substrate": "HfSe3", "film": "BN", "fit": 1}, "method": "One abrupt interface between two stoichiometric slabs in vacuum, at 0 K, with the film strained to the substrate. Indices are on the axes of each space group's standard setting. Each crystal was relaxed beforehand in r²SCAN+rVV10 in VASP. The learned potential PET-MAD ranked its faces and endings, and with D3 chose the arrangement, and but for magnetic metals and some other magnets set the film's thinning and inner displacements and each slab's far face, which DFT holds as they are. r²SCAN+rVV10 in our DFT code (PAW, 480 eV, dipole correction) relaxed up to 6 Å on each side of the interface, and the same atoms of each slab alone, for up to three pairs of endings. The values are those of the pair with the highest work of separation less the cost of its two cuts, which is the potential's less what the bare slabs gain in DFT. Band edges are those of the unstrained bulk crystals in HSE06, plus any spin–orbit shift from r²SCAN in VASP, lined up by the atoms' potentials in each slab's middle, and followed to the interface along any field there.", "check_against_measurements": {"summary": "The valence offsets were compared with published measurements on 103 pairs, whatever face was measured, and the conduction offsets on 40, many of them derived from measured gaps. They were 0.91 and 0.93 eV off (root mean square). Half of the valence offsets were within 0.38 eV, but 19 missed by over 1 eV, and the worst by 3.9 eV. Sorted afterwards, those with a face that is said to be made neutral by a partly filled plane, or with a warning of a field, did no better than predicting no change, and those with a gap of over 6 eV were about 1.2 eV off. The work and the dipole are unchecked. About a fifth of the library was added after this comparison: most of its magnets, ordered alloys and semimetals, every crystal of over 24 atoms, and those with Pr, Nd or a noble gas.", "properties": {"valence offset": {"bar": "missed, with a mean error in a change of 0.92 eV, against a bar of 0.35 and 1.76 for predicting no change", "least_change_taken_as_resolved": "0.95 eV"}, "conduction offset": {"bar": "missed, with a mean error in a change of 0.70 eV, against a bar of 0.35 and 1.42 for predicting no change", "least_change_taken_as_resolved": "0.95 eV"}}}, "warnings": ["Nothing tests how far the two crystals would react in time, or whether this interface could be grown. Other faces, endings or oxygen contents can give very different values."], "substrate": {"formula": "HfSe3", "space_group": "P2_1/m", "lattice_lengths_A": [5.377, 3.723, 9.495], "face": "(001)", "cells_in_the_ending": 1, "outer_planes_before_relaxing": "Se₂, Hf at 1.6 Å, Se at 2.6 Å", "on_the_relaxed_bare_face": "each element's outermost atom lies at a depth of 0.0 Å for Se and 1.6 Å for Hf", "hse06_gap_eV": 0.83, "r2scan_rvv10_gap_without_spin_orbit_coupling_eV": 0.45, "spin_orbit_coupling_included": true, "bare_ionisation_energy_eV": 5.63, "bare_electron_affinity_eV": 4.8}, "film": {"formula": "BN", "space_group": "P6_3/mmc", "lattice_lengths_A": [2.502, 2.502, 6.471], "face": "(0001)", "cells_in_the_ending": 1, "outer_planes_before_relaxing": "BN, BN at 3.2 Å", "on_the_relaxed_bare_face": "each element's outermost atom lies at a depth of 0.0 Å for B and 0.0 Å for N", "note": "The lattice lengths are the unstrained crystal's, and the bare levels the strained film's.", "hse06_gap_eV": 5.52, "r2scan_rvv10_gap_without_spin_orbit_coupling_eV": 4.72, "spin_orbit_coupling_included": false, "bare_ionisation_energy_eV": 6.51, "bare_electron_affinity_eV": 0.99}, "fit": "15 cells of BN(0001) on 4 of HfSe₃(001), with [11-20] along [010], in 80.1 Å² and 276 atoms; the film is strained by −0.8% and −0.8% in the plane and −0.2% along its normal", "values": {"valence_offset_eV": -1.02, "conduction_offset_eV": 3.68, "work_of_separation_J_per_m2": 0.32, "shortest_distance_across_A": 3.47, "interface_dipole_eV": -0.14, "alignment": "straddling (type I), with the lower conduction edge in HfSe₃ and the higher valence edge in HfSe₃"}, "standard_errors": {}, "definitions": {"valence_offset_eV": "The film's valence edge less the substrate's.", "conduction_offset_eV": "The film's conduction edge less the substrate's.", "work_of_separation_J_per_m2": "The energy to part the interface into two relaxed slabs, with the film still strained.", "shortest_distance_across_A": "The shortest distance between an atom of the substrate and one of the film.", "interface_dipole_eV": "How far joining raises the film's levels against the substrate's, from where a common vacuum level puts them."}, "search": ["the learned potential PET-MAD, with D3's dispersion, relaxed 32 placings, and has a work of separation of 0.36 J/m² for this one", "HfSe₃ ends, before relaxing and in one cell of its face, in Se₂, Hf at 1.6 Å, Se at 2.6 Å", "BN ends, before relaxing and in one cell of its face, in BN, BN at 3.2 Å"], "other_endings": [], "bonding": "shortest distance across 3.47 Å (B–Se, the film's atom first); contacts within 1.17 times their covalent radii and 0.7 Å of both atoms' shortest: none", "structure": {"cell_A": [[-7.446, 0.0, 0.0], [-3.723, -10.753, 0.0], [0.0, 0.0, 60.48]], "symbols": "Se Se Hf Se Se Hf Se Se Se Se Hf Se Se Hf Se Se Se Se Hf Se Se Hf Se Se Se Se Hf Se Se Hf Se Se Se Se Hf Se Se Hf Se Se Se Se Hf Se Se Hf Se Se Se Se Hf Se Se Hf Se Se Se Se Hf Se Se Hf Se Se Se Se Hf Se Se Hf Se Se Se Se Hf Se Se Hf Se Se Se Se Hf Se Se Hf Se Se Se Se Hf Se Se Hf Se Se B N B N B N B N B N B N B N B N B N B N B N B N B N B N B N B N B N B N B N B N B N B N B N B N B N B N B N B N B N B N B N B N B N B N B N B N B N B N B N B N B N B N B N B N B N B N B N B N B N B N B N B N B N B N B N B N B N B N B N B N B N B N B N B N B N B N B N B N B N B N B N B N B N B N B N B N B N B N B N B N B N B N B N B N B N B N B N B N B N B N", "substrate_atoms": 96, "positions_from_the_learned_potential_A": [[-6.51, -0.21, 7.78], [-6.52, -3.23, 7.8], [-4.66, -4.42, 9.4], [-4.65, -1.73, 10.39], [-6.52, -4.42, 11.37], [-6.52, -1.73, 12.36], [-4.65, -2.92, 13.96], [-4.65, -0.56, 13.99], [-6.52, -4.36, 17.2], [-6.52, -2.0, 17.23], [-4.65, -3.19, 18.83], [-4.65, -0.5, 19.81], [-6.52, -3.19, 20.8], [-6.52, -0.5, 21.78], [-4.65, -1.69, 23.37], [-4.65, -4.71, 23.41], [-6.52, -3.13, 26.62], [-6.52, -0.77, 26.65], [-4.65, -1.96, 28.25], [-4.65, -4.65, 29.23], [-6.51, -1.96, 30.22], [-6.51, -4.65, 31.19], [-4.64, -0.46, 32.79], [-4.66, -3.48, 32.81], [-2.79, -0.21, 7.78], [-2.8, -3.23, 7.8], [-8.38, -4.42, 9.4], [-0.93, -1.73, 10.39], [-2.79, -4.42, 11.37], [-2.79, -1.73, 12.36], [-8.38, -2.92, 13.96], [-0.93, -0.56, 13.99], [-2.79, -4.36, 17.2], [-2.79, -2.0, 17.23], [-8.38, -3.19, 18.83], [-0.93, -0.5, 19.81], [-2.79, -3.19, 20.8], [-2.79, -0.5, 21.78], [-0.93, -1.69, 23.37], [-8.38, -4.71, 23.41], [-2.79, -3.13, 26.62], [-2.79, -0.77, 26.65], [-0.93, -1.96, 28.25], [-8.38, -4.65, 29.23], [-2.79, -1.96, 30.22], [-2.79, -4.65, 31.19], [-0.93, -0.46, 32.79], [-8.38, -3.48, 32.81], [-6.51, -5.59, 7.78], [-6.52, -8.61, 7.8], [-4.66, -9.79, 9.4], [-4.65, -7.1, 10.39], [-6.52, -9.8, 11.37], [-6.52, -7.11, 12.36], [-4.65, -8.3, 13.96], [-4.65, -5.94, 13.99], [-6.52, -9.74, 17.2], [-6.52, -7.38, 17.23], [-4.65, -8.57, 18.83], [-4.65, -5.88, 19.81], [-6.52, -8.57, 20.8], [-6.52, -5.88, 21.78], [-4.65, -7.07, 23.37], [-4.65, -10.08, 23.41], [-6.52, -8.51, 26.62], [-6.52, -6.14, 26.65], [-4.65, -7.34, 28.25], [-4.65, -10.02, 29.23], [-6.51, -7.34, 30.22], [-6.51, -10.02, 31.19], [-4.65, -5.83, 32.81], [-4.65, -8.86, 32.82], [-2.79, -5.59, 7.78], [-10.24, -8.61, 7.8], [-8.38, -9.79, 9.4], [-8.38, -7.1, 10.39], [-10.24, -9.8, 11.37], [-2.79, -7.11, 12.36], [-8.38, -8.3, 13.96], [-8.38, -5.94, 13.99], [-10.24, -9.74, 17.2], [-2.79, -7.38, 17.23], [-8.38, -8.57, 18.83], [-8.38, -5.88, 19.81], [-10.24, -8.57, 20.8], [-2.79, -5.88, 21.78], [-8.38, -7.07, 23.37], [-8.38, -10.08, 23.41], [-10.24, -8.51, 26.62], [-2.79, -6.14, 26.65], [-8.38, -7.34, 28.25], [-8.37, -10.02, 29.23], [-2.79, -7.34, 30.22], [-10.24, -10.03, 31.19], [-8.37, -5.83, 32.81], [-8.39, -8.86, 32.82], [-4.08, -1.84, 52.7], [-2.83, -1.12, 52.69], [-2.84, -1.13, 49.39], [-4.08, -1.85, 49.39], [-4.09, -1.84, 46.05], [-2.85, -1.13, 46.05], [-2.84, -1.13, 42.82], [-4.08, -1.84, 42.82], [-4.08, -1.85, 39.48], [-2.84, -1.13, 39.48], [-2.82, -1.13, 36.13], [-4.06, -1.85, 36.14], [-5.32, -3.99, 52.7], [-4.08, -3.28, 52.69], [-4.08, -3.28, 49.39], [-5.32, -4.0, 49.39], [-5.33, -3.99, 46.05], [-4.09, -3.28, 46.05], [-4.08, -3.28, 42.82], [-5.32, -3.99, 42.82], [-5.32, -4.0, 39.49], [-4.08, -3.28, 39.49], [-4.06, -3.28, 36.16], [-5.3, -4.0, 36.2], [-6.56, -6.14, 52.7], [-5.32, -5.43, 52.69], [-5.32, -5.44, 49.39], [-6.56, -6.15, 49.39], [-6.57, -6.14, 46.05], [-5.33, -5.43, 46.05], [-5.32, -5.43, 42.82], [-6.57, -6.14, 42.82], [-6.57, -6.15, 39.5], [-5.33, -5.43, 39.5], [-5.3, -5.43, 36.2], [-6.54, -6.15, 36.2], [-7.8, -8.29, 52.7], [-6.56, -7.58, 52.69], [-6.56, -7.59, 49.39], [-7.8, -8.3, 49.39], [-7.81, -8.29, 46.05], [-6.57, -7.58, 46.05], [-6.57, -7.58, 42.82], [-7.81, -8.29, 42.82], [-7.81, -8.3, 39.5], [-6.57, -7.58, 39.5], [-6.54, -7.59, 36.2], [-7.78, -8.3, 36.21], [-9.04, -10.44, 52.7], [-7.8, -9.73, 52.69], [-7.8, -9.74, 49.39], [-9.04, -10.45, 49.39], [-9.05, -10.45, 46.05], [-7.81, -9.73, 46.05], [-7.81, -9.73, 42.82], [-9.05, -10.44, 42.82], [-9.05, -10.45, 39.48], [-7.81, -9.73, 39.49], [-7.78, -9.74, 36.17], [-9.02, -10.45, 36.17], [-1.59, -1.84, 52.7], [-7.8, -1.12, 52.69], [-7.8, -1.13, 49.39], [-1.6, -1.85, 49.39], [-1.6, -1.84, 46.05], [-7.81, -1.13, 46.05], [-7.81, -1.13, 42.82], [-1.6, -1.84, 42.82], [-1.6, -1.85, 39.48], [-7.81, -1.13, 39.48], [-7.78, -1.13, 36.14], [-1.58, -1.85, 36.14], [-2.83, -3.99, 52.7], [-1.59, -3.28, 52.69], [-1.6, -3.28, 49.39], [-2.84, -4.0, 49.39], [-2.85, -3.99, 46.05], [-1.6, -3.28, 46.05], [-1.6, -3.28, 42.82], [-2.84, -3.99, 42.82], [-2.84, -4.0, 39.49], [-1.6, -3.28, 39.49], [-1.58, -3.28, 36.16], [-2.82, -4.0, 36.16], [-4.08, -6.14, 52.7], [-2.83, -5.43, 52.69], [-2.84, -5.44, 49.39], [-4.08, -6.15, 49.39], [-4.09, -6.14, 46.05], [-2.85, -5.43, 46.05], [-2.84, -5.43, 42.82], [-4.08, -6.14, 42.82], [-4.08, -6.15, 39.5], [-2.84, -5.43, 39.5], [-2.82, -5.43, 36.2], [-4.06, -6.15, 36.22], [-5.32, -8.29, 52.7], [-4.08, -7.58, 52.69], [-4.08, -7.59, 49.39], [-5.32, -8.3, 49.39], [-5.33, -8.29, 46.05], [-4.09, -7.58, 46.05], [-4.08, -7.58, 42.82], [-5.32, -8.29, 42.82], [-5.32, -8.3, 39.5], [-4.08, -7.58, 39.5], [-4.06, -7.58, 36.2], [-5.3, -8.3, 36.21], [-6.56, -10.44, 52.7], [-5.32, -9.73, 52.69], [-5.32, -9.74, 49.39], [-6.56, -10.45, 49.39], [-6.57, -10.45, 46.05], [-5.33, -9.73, 46.05], [-5.32, -9.73, 42.82], [-6.57, -10.44, 42.82], [-6.56, -10.45, 39.49], [-5.32, -9.73, 39.49], [-5.3, -9.73, 36.17], [-6.54, -10.45, 36.15], [-6.56, -1.84, 52.7], [-5.32, -1.12, 52.69], [-5.32, -1.13, 49.39], [-6.56, -1.85, 49.39], [-6.57, -1.84, 46.05], [-5.33, -1.13, 46.05], [-5.32, -1.13, 42.82], [-6.57, -1.84, 42.82], [-6.57, -1.85, 39.48], [-5.32, -1.13, 39.48], [-5.3, -1.13, 36.14], [-6.54, -1.85, 36.13], [-7.8, -3.99, 52.7], [-6.56, -3.28, 52.69], [-6.56, -3.28, 49.39], [-7.8, -4.0, 49.39], [-7.81, -3.99, 46.05], [-6.57, -3.28, 46.05], [-6.57, -3.28, 42.82], [-7.81, -3.99, 42.82], [-7.81, -4.0, 39.49], [-6.57, -3.28, 39.49], [-6.54, -3.28, 36.17], [-7.78, -4.0, 36.2], [-9.04, -6.14, 52.7], [-7.8, -5.43, 52.69], [-7.8, -5.44, 49.39], [-9.04, -6.15, 49.39], [-9.05, -6.14, 46.05], [-7.81, -5.43, 46.05], [-7.81, -5.43, 42.82], [-9.05, -6.14, 42.82], [-9.05, -6.15, 39.5], [-7.81, -5.43, 39.5], [-7.78, -5.43, 36.2], [-9.03, -6.15, 36.22], [-10.28, -8.29, 52.7], [-9.04, -7.58, 52.69], [-9.04, -7.59, 49.39], [-10.28, -8.3, 49.39], [-10.29, -8.29, 46.05], [-9.05, -7.58, 46.05], [-9.05, -7.58, 42.82], [-10.29, -8.29, 42.82], [-10.29, -8.3, 39.5], [-9.05, -7.58, 39.5], [-9.02, -7.58, 36.2], [-10.27, -8.3, 36.19], [-4.08, -10.44, 52.7], [-10.28, -9.73, 52.69], [-10.28, -9.74, 49.39], [-4.08, -10.45, 49.39], [-4.09, -10.45, 46.05], [-10.29, -9.73, 46.05], [-10.29, -9.73, 42.82], [-4.08, -10.44, 42.82], [-4.08, -10.45, 39.49], [-10.29, -9.73, 39.49], [-10.27, -9.73, 36.18], [-4.06, -10.45, 36.17]], "relaxed_positions_A": [[-6.51, -0.21, 7.78], [-6.52, -3.23, 7.8], [-4.66, -4.42, 9.4], [-4.65, -1.73, 10.39], [-6.52, -4.42, 11.37], [-6.52, -1.73, 12.36], [-4.65, -2.92, 13.96], [-4.65, -0.56, 13.99], [-6.52, -4.36, 17.2], [-6.52, -2.0, 17.23], [-4.65, -3.19, 18.83], [-4.65, -0.5, 19.81], [-6.52, -3.19, 20.8], [-6.52, -0.5, 21.78], [-4.65, -1.69, 23.37], [-4.65, -4.71, 23.41], [-6.52, -3.13, 26.62], [-6.52, -0.77, 26.65], [-4.65, -1.96, 28.25], [-4.65, -4.65, 29.22], [-6.52, -1.96, 30.21], [-6.52, -4.65, 31.18], [-4.66, -0.45, 32.79], [-4.65, -3.47, 32.8], [-2.79, -0.21, 7.78], [-2.8, -3.23, 7.8], [-8.38, -4.42, 9.4], [-0.93, -1.73, 10.39], [-2.79, -4.42, 11.37], [-2.79, -1.73, 12.36], [-8.38, -2.92, 13.96], [-0.93, -0.56, 13.99], [-2.79, -4.36, 17.2], [-2.79, -2.0, 17.23], [-8.38, -3.19, 18.83], [-0.93, -0.5, 19.81], [-2.79, -3.19, 20.8], [-2.79, -0.5, 21.78], [-0.93, -1.69, 23.37], [-8.38, -4.71, 23.41], [-2.79, -3.13, 26.62], [-2.79, -0.77, 26.65], [-0.93, -1.96, 28.25], [-8.38, -4.65, 29.22], [-2.79, -1.96, 30.21], [-2.79, -4.65, 31.19], [-0.94, -0.45, 32.79], [-8.38, -3.47, 32.8], [-6.51, -5.59, 7.78], [-6.52, -8.61, 7.8], [-4.66, -9.79, 9.4], [-4.65, -7.1, 10.39], [-6.52, -9.8, 11.37], [-6.52, -7.11, 12.36], [-4.65, -8.3, 13.96], [-4.65, -5.94, 13.99], [-6.52, -9.74, 17.2], [-6.52, -7.38, 17.23], [-4.65, -8.57, 18.83], [-4.65, -5.88, 19.81], [-6.52, -8.57, 20.8], [-6.52, -5.88, 21.78], [-4.65, -7.07, 23.37], [-4.65, -10.08, 23.41], [-6.52, -8.51, 26.62], [-6.52, -6.14, 26.65], [-4.65, -7.34, 28.25], [-4.65, -10.02, 29.22], [-6.52, -7.34, 30.21], [-6.52, -10.02, 31.19], [-4.66, -5.83, 32.8], [-4.65, -8.85, 32.8], [-2.79, -5.59, 7.78], [-10.24, -8.61, 7.8], [-8.38, -9.79, 9.4], [-8.38, -7.1, 10.39], [-10.24, -9.8, 11.37], [-2.79, -7.11, 12.36], [-8.38, -8.3, 13.96], [-8.38, -5.94, 13.99], [-10.24, -9.74, 17.2], [-2.79, -7.38, 17.23], [-8.38, -8.57, 18.83], [-8.38, -5.88, 19.81], [-10.24, -8.57, 20.8], [-2.79, -5.88, 21.78], [-8.38, -7.07, 23.37], [-8.38, -10.08, 23.41], [-10.24, -8.51, 26.62], [-2.79, -6.14, 26.65], [-8.38, -7.34, 28.25], [-8.38, -10.02, 29.22], [-2.79, -7.34, 30.21], [-10.24, -10.03, 31.18], [-8.37, -5.83, 32.8], [-8.38, -8.85, 32.8], [-4.07, -1.84, 52.68], [-2.82, -1.12, 52.68], [-2.83, -1.13, 49.37], [-4.07, -1.85, 49.37], [-4.08, -1.84, 46.04], [-2.84, -1.12, 46.04], [-2.83, -1.12, 42.81], [-4.07, -1.84, 42.8], [-4.08, -1.85, 39.48], [-2.84, -1.13, 39.48], [-2.82, -1.13, 36.19], [-4.06, -1.85, 36.19], [-5.31, -3.99, 52.68], [-4.07, -3.27, 52.68], [-4.07, -3.28, 49.37], [-5.31, -4.0, 49.37], [-5.32, -3.99, 46.04], [-4.08, -3.27, 46.04], [-4.07, -3.27, 42.81], [-5.31, -3.99, 42.8], [-5.32, -4.0, 39.49], [-4.08, -3.28, 39.48], [-4.06, -3.28, 36.21], [-5.31, -4.0, 36.23], [-6.55, -6.14, 52.68], [-5.31, -5.42, 52.68], [-5.31, -5.43, 49.37], [-6.55, -6.15, 49.37], [-6.56, -6.14, 46.04], [-5.32, -5.42, 46.04], [-5.31, -5.42, 42.81], [-6.56, -6.14, 42.8], [-6.56, -6.15, 39.5], [-5.32, -5.43, 39.5], [-5.31, -5.43, 36.26], [-6.55, -6.15, 36.26], [-7.79, -8.29, 52.68], [-6.55, -7.57, 52.68], [-6.55, -7.58, 49.37], [-7.79, -8.3, 49.37], [-7.8, -8.29, 46.04], [-6.56, -7.58, 46.04], [-6.56, -7.57, 42.81], [-7.8, -8.29, 42.8], [-7.8, -8.3, 39.49], [-6.56, -7.58, 39.5], [-6.55, -7.58, 36.26], [-7.79, -8.3, 36.26], [-9.03, -10.44, 52.68], [-7.79, -9.72, 52.68], [-7.79, -9.73, 49.37], [-9.03, -10.45, 49.37], [-9.04, -10.44, 46.04], [-7.8, -9.73, 46.04], [-7.8, -9.73, 42.81], [-9.04, -10.44, 42.8], [-9.04, -10.45, 39.48], [-7.8, -9.73, 39.49], [-7.79, -9.73, 36.22], [-9.03, -10.45, 36.21], [-1.58, -1.84, 52.68], [-7.79, -1.12, 52.68], [-7.79, -1.13, 49.37], [-1.59, -1.85, 49.37], [-1.59, -1.84, 46.04], [-7.8, -1.12, 46.04], [-7.8, -1.12, 42.81], [-1.59, -1.84, 42.8], [-1.6, -1.85, 39.48], [-7.8, -1.13, 39.48], [-7.79, -1.13, 36.19], [-1.58, -1.85, 36.19], [-2.82, -3.99, 52.68], [-1.58, -3.27, 52.68], [-1.59, -3.28, 49.37], [-2.83, -4.0, 49.37], [-2.84, -3.99, 46.04], [-1.59, -3.27, 46.04], [-1.59, -3.27, 42.81], [-2.83, -3.99, 42.8], [-2.84, -4.0, 39.49], [-1.6, -3.28, 39.48], [-1.58, -3.28, 36.21], [-2.82, -4.0, 36.21], [-4.07, -6.14, 52.68], [-2.82, -5.42, 52.68], [-2.83, -5.43, 49.37], [-4.07, -6.15, 49.37], [-4.08, -6.14, 46.04], [-2.84, -5.42, 46.04], [-2.83, -5.42, 42.81], [-4.07, -6.14, 42.8], [-4.08, -6.15, 39.5], [-2.84, -5.43, 39.5], [-2.82, -5.43, 36.25], [-4.06, -6.15, 36.27], [-5.31, -8.29, 52.68], [-4.07, -7.57, 52.68], [-4.07, -7.58, 49.37], [-5.31, -8.3, 49.37], [-5.32, -8.29, 46.04], [-4.08, -7.58, 46.04], [-4.07, -7.57, 42.81], [-5.31, -8.29, 42.8], [-5.32, -8.3, 39.49], [-4.08, -7.58, 39.5], [-4.06, -7.58, 36.26], [-5.31, -8.3, 36.26], [-6.55, -10.44, 52.68], [-5.31, -9.72, 52.68], [-5.31, -9.73, 49.37], [-6.55, -10.45, 49.37], [-6.56, -10.44, 46.04], [-5.32, -9.73, 46.04], [-5.31, -9.73, 42.81], [-6.56, -10.44, 42.8], [-6.56, -10.45, 39.48], [-5.32, -9.73, 39.49], [-5.31, -9.73, 36.22], [-6.55, -10.45, 36.19], [-6.55, -1.84, 52.68], [-5.31, -1.12, 52.68], [-5.31, -1.13, 49.37], [-6.55, -1.85, 49.37], [-6.56, -1.84, 46.04], [-5.32, -1.12, 46.04], [-5.31, -1.12, 42.81], [-6.56, -1.84, 42.8], [-6.56, -1.85, 39.48], [-5.32, -1.13, 39.48], [-5.31, -1.13, 36.19], [-6.55, -1.85, 36.18], [-7.79, -3.99, 52.68], [-6.55, -3.27, 52.68], [-6.55, -3.28, 49.37], [-7.79, -4.0, 49.37], [-7.8, -3.99, 46.04], [-6.56, -3.27, 46.04], [-6.56, -3.27, 42.81], [-7.8, -3.99, 42.8], [-7.8, -4.0, 39.49], [-6.56, -3.28, 39.48], [-6.55, -3.28, 36.21], [-7.79, -4.0, 36.24], [-9.03, -6.14, 52.68], [-7.79, -5.42, 52.68], [-7.79, -5.43, 49.37], [-9.03, -6.15, 49.37], [-9.04, -6.14, 46.04], [-7.8, -5.42, 46.04], [-7.8, -5.42, 42.81], [-9.04, -6.14, 42.8], [-9.04, -6.15, 39.5], [-7.8, -5.43, 39.5], [-7.79, -5.43, 36.26], [-9.03, -6.15, 36.27], [-10.27, -8.29, 52.68], [-9.03, -7.57, 52.68], [-9.03, -7.58, 49.37], [-10.28, -8.3, 49.37], [-10.28, -8.29, 46.04], [-9.04, -7.58, 46.04], [-9.04, -7.57, 42.81], [-10.28, -8.29, 42.8], [-10.28, -8.3, 39.49], [-9.04, -7.58, 39.5], [-9.03, -7.58, 36.26], [-10.27, -8.3, 36.24], [-4.07, -10.44, 52.68], [-10.27, -9.72, 52.68], [-10.28, -9.73, 49.37], [-4.07, -10.45, 49.37], [-4.08, -10.44, 46.04], [-10.28, -9.73, 46.04], [-10.28, -9.73, 42.81], [-4.07, -10.44, 42.8], [-4.08, -10.45, 39.48], [-10.28, -9.73, 39.49], [-10.27, -9.73, 36.22], [-4.06, -10.45, 36.22]], "largest_force_eV_per_A": 0.017}, "run_times": ["structure search with the learned potential PET-MAD and D3 (276 atoms): 1,296 s on 16 vCPUs (AMD EPYC).", "r²SCAN+rVV10 potentials and edges of a bulk crystal in our DFT code, 2 runs (4 to 8 atoms): 3 to 6 s each on 16 vCPUs (AMD EPYC).", "HSE06 band edges of a bulk crystal in our DFT code, 2 runs (4 to 8 atoms): 4 to 15 s each on 16 vCPUs (AMD EPYC).", "r²SCAN+rVV10 relaxation of a slab in our DFT code, 3 runs (96 to 276 atoms): 33 to 1,024 s each on 16 vCPUs (AMD EPYC).", "r²SCAN+rVV10 single point of a slab in our DFT code, 3 runs (96 to 276 atoms): 73 to 400 s each on 16 vCPUs (AMD EPYC, Intel Xeon)."]}